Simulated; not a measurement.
{"title": "A molecule breaks one of a surface atom's bonds (the etchant: H₂O; the proton's relay: none; the surface: amorphous Si₃N₄ with 4.3 NH₂ and 4.3 NH per nm²; the site: 2; the bond: to *N (a back bond); the atom's end groups: (OH)₃; the atom's bonds to the solid: 1; the earlier steps: 2 × H₂O)", "sort": "a molecule breaks one of a surface atom's bonds", "series": [{"series": "A molecule breaks one of a surface atom's bonds (the etchant: H₂O; the surface: amorphous Si₃N₄ with 4.3 NH₂ and 4.3 NH per nm²; the site: 2; the bond: to *N (a back bond); the atom's end groups: (OH)₃; the atom's bonds to the solid: 1; the earlier steps: 2 × H₂O)", "what_changes": "the proton's relay", "here": "none"}, {"series": "A molecule breaks one of a surface atom's bonds (the etchant: H₂O; the proton's relay: none; the atom's end groups: (OH)₃; the atom's bonds to the solid: 1; the earlier steps: 2 × H₂O; the kind of bond: one to the solid)", "what_changes": "the surface and its site", "here": "amorphous Si₃N₄ with 4.3 NH₂ and 4.3 NH per nm²; site 2; (*N)Si(OH)₃; bond to *N (a back bond)"}, {"series": "A molecule breaks one of a surface atom's bonds (the etchant: H₂O; the proton's relay: none; the surface: amorphous Si₃N₄ with 4.3 NH₂ and 4.3 NH per nm²; the site: 2; the atom's end groups at first: (OH); the kind of bond: one to the solid; the earlier steps' gas: H₂O)", "what_changes": "the number of earlier steps on that atom, and where an atom has unlike bonds the one that breaks", "here": "2, (*N)Si(OH)₃, bond to *N (a back bond)"}], "method": "The structures were to be converged with r²SCAN+rVV10 on a slab, in VASP 6.6.1, after any search for them with a learned potential.", "no_result": "The step wasn't searched, since the product of the earlier step (*N)₂(*NH)Si(OH) + H₂O(g) → (*N)₂Si(OH)₂···*NH₂ rearranged as it relaxed. ", "run_times": ["relaxations with the learned potential PET-MAD and D3(BJ) (104 atoms): 99 s on 8 vCPUs (AMD EPYC).", "r²SCAN+rVV10 relaxation in VASP, with the learned potential PET-MAD choosing the steps, 6 runs (104 to 107 atoms): 187 to 306 s each on 32 vCPUs (AMD EPYC).", "r²SCAN+rVV10 single point in VASP, after a rough start in RPBE, 6 runs (104 to 107 atoms): 173 to 243 s each on 32 vCPUs (AMD EPYC).", "search for the lowest product with the learned potential PET-MAD and D3(BJ), 3 runs (107 atoms): 233 to 901 s each on 16 vCPUs (AMD EPYC, Intel Xeon).", "r²SCAN+rVV10 relaxation of a molecule in VASP, with the learned potential PET-MAD choosing the steps (3 atoms): 79 s on 8 vCPUs (AMD EPYC).", "r²SCAN+rVV10 single point of a molecule in VASP, after a rough start in RPBE (3 atoms): 91 s on 8 vCPUs (AMD EPYC)."]}